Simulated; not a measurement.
{"material": "Pm-3m RuAl(100) on R-3m AgInO₂(01-12)", "family": "metals on semiconductors and insulators", "design": {"substrate": "AgInO2", "film": "RuAl", "fit": 1}, "method": "One abrupt interface between two stoichiometric slabs in vacuum, at 0 K, with the film strained to the substrate. Indices are on the axes of each space group's standard setting. Each crystal was relaxed beforehand in r²SCAN+rVV10 in VASP. The learned potential PET-MAD ranked its faces and endings, and with D3 chose the arrangement, and but for magnetic metals and some other magnets set the film's thinning and inner displacements and each slab's far face, which DFT holds as they are. r²SCAN+rVV10 in our DFT code (PAW, 480 eV, dipole correction) relaxed up to 6 Å on each side of the interface, and the same atoms of each slab alone, for up to three pairs of endings. The values are those of the pair with the highest work of separation less the cost of its two cuts, which is the potential's less what the bare slabs gain in DFT. Band edges are those of the unstrained bulk crystals in HSE06, plus any spin–orbit shift from r²SCAN in VASP, lined up by the atoms' potentials in each slab's middle, and followed to the interface along any field there.", "check_against_measurements": {"summary": "The barriers were compared with published measurements on 249 pairs, whatever face was measured and with a pair's two barriers related by its measured gap, and were 0.45 eV off for electrons and 0.53 for holes (root mean square), with the largest misses on wide gaps. Their differences between two substrates under one metal beat predicting none, though for electrons only narrowly without the gaps of over 5 eV, but those between two metals on one substrate didn't: they were 0.44 eV off against 0.38, though 70% of those measured at 0.2 eV or more had the right sign. The works were compared with those of 62 pairs, mostly from liquid drops on ceramics or glass and then raised by 28% (the median by which the solid metals' calculated surface energies exceed their liquids' measured surface tensions), and were 0.76 J/m² too high on average, most of all on nitrides, SiC and diamond, and their differences were worse than predicting none (1.04 against 0.54 J/m²). The dipole is unchecked. Where two metals' barriers were calculated to differ by 0.65 eV or more, the measured difference was typically a third of that, so a ranking of metals is the calculation's, and may not hold in real contacts. The 25 electron barriers that were calculated at 0.6 eV or less, with 1.5 eV or more for holes, were 0.5 eV too low on average. About a fifth of the library was added after this comparison: most of its magnets, ordered alloys and semimetals, every crystal of over 24 atoms, and those with Pr, Nd or a noble gas. Eleven electron barriers with those metals, seven of them Cr's, were then 0.77 eV off, or 0.43 without Cr on BN, which was 2.2 eV too low. Three more were stopped unfinished.", "properties": {"electron barrier": {"bar": "missed, with an error in a change of substrate of 0.63 eV, against a bar of 0.40 and 1.31 for predicting no change", "least_change_taken_as_resolved": "0.65 eV"}, "hole barrier": {"bar": "missed, with an error in a change of substrate of 0.80 eV, against a bar of 0.40 and 1.71 for predicting no change", "least_change_taken_as_resolved": "0.8 eV"}}, "failed": {"a barrier's change between two metals on one substrate": "an error of 0.44 eV, against a bar of 0.40 and 0.38 for predicting no change", "work of separation": "an error in a change of 1.04 J/m², against a bar of 0.45 and 0.54 for predicting no change"}}, "known_limit": "Against measurements of liquid metals on crystals with a gap, this method's works of separation did worse than predicting no change. They are those of ideal, clean faces, and can be many times the measured ones, above all on diamond, SiC and nitrides. Our DFT code often warns that a k-mesh, which is shifted off Γ, lacks the crystal's symmetry. For 107 bulk crystals with that warning, the HSE06 gaps were within 0.1 eV of VASP's. Its effect on the slabs is untested.", "warnings": ["Nothing tests how far the two crystals would react in time, or whether this interface could be grown. Other faces, endings or oxygen contents can give very different values."], "caution": "Some of these results are doubtful; see the notes after them.", "substrate": {"formula": "AgInO2", "space_group": "R-3m", "lattice_lengths_A": [3.275, 3.275, 18.912], "face": "(01-12)", "cells_in_the_ending": 1, "outer_planes_before_relaxing": "O, AgIn at 0.6 Å, O at 1.2 Å, O at 2.7 Å", "on_the_relaxed_bare_face": "each element's outermost atom lies at a depth of 0.0 Å for O, 0.6 Å for In and 0.7 Å for Ag", "hse06_gap_eV": 1.62, "r2scan_rvv10_gap_without_spin_orbit_coupling_eV": 0.7, "spin_orbit_coupling_included": true, "bare_ionisation_energy_eV": 6.28, "bare_electron_affinity_eV": 4.67}, "film": {"formula": "RuAl", "space_group": "Pm-3m", "lattice_lengths_A": [2.979, 2.979, 2.979], "face": "(100)", "cells_in_the_ending": 1, "outer_planes_before_relaxing": "Ru, Al at 1.5 Å, Ru at 3.0 Å", "on_the_relaxed_bare_face": "each element's outermost atom lies at a depth of 0.0 Å for Ru and 1.4 Å for Al", "note": "The lattice lengths are the unstrained crystal's, and the bare levels the strained film's.", "bare_work_function_eV": 4.48}, "fit": "5 cells of RuAl(100) on 2 of AgInO₂(01-12), with [02-1] along [2-1-10], in 43.1 Å² and 112 atoms; the film is strained by −1.2% and −1.6% in the plane and +1.6% along its normal", "values": {"electron_barrier_eV": 0.04, "hole_barrier_eV": 1.58, "work_of_separation_J_per_m2": 2.36, "shortest_distance_across_A": 1.99, "interface_dipole_eV": -0.22}, "standard_errors": {"electron_barrier_eV": 0.2, "hole_barrier_eV": 0.2, "interface_dipole_eV": 0.2}, "definitions": {"electron_barrier_eV": "The substrate's conduction edge less the Fermi level.", "hole_barrier_eV": "The Fermi level less the substrate's valence edge.", "work_of_separation_J_per_m2": "The energy to part the interface into two relaxed slabs, with the film still strained.", "shortest_distance_across_A": "The shortest distance between an atom of the substrate and one of the film.", "interface_dipole_eV": "How far joining raises the film's levels against the substrate's, from where a common vacuum level puts them.", "standard_errors": "Rough allowances for tied endings, a field in a slab, charge in r²SCAN's bands or a semimetal's gap on the k-mesh. They aren't statistical, and leave out the method's own error."}, "search": ["the learned potential PET-MAD, with D3's dispersion, relaxed 32 placings of 2 pairs of endings, and has a work of separation of 2.40 J/m² for this one", "AgInO₂ ends, before relaxing and in one cell of its face, in O, AgIn at 0.6 Å, O at 1.2 Å, O at 2.7 Å", "RuAl ends, before relaxing and in one cell of its face, in Ru, Al at 1.5 Å, Ru at 3.0 Å"], "other_endings": ["in the same DFT with RuAl ending in Al, Ru at 1.5 Å, Al at 3.0 Å, which ranks 0.51 J/m² behind: electron barrier −0.08 eV, hole barrier 1.70 eV, dipole −1.42 eV and work of separation 1.87 J/m², with a bare work function of 3.17 eV for RuAl and Al–O nearest across (its joined cell's furthest atom, of Ag, moved 1.22 Å; less sure, for charge in r²SCAN's own bands, a negative barrier and a rearranged joined cell)"], "bonding": "shortest distance across 1.99 Å (Ru–O, the film's atom first); contacts within 1.17 times their covalent radii and 0.7 Å of both atoms' shortest: Ru–O 7.0 per nm² at 1.99–2.06 Å, Ru–In 7.0 per nm² at 2.70–3.10 Å, Ru–Ag 7.0 per nm² at 3.02–3.06 Å", "structure": {"cell_A": [[6.551, 0.0, 0.0], [0.0, 6.582, 0.0], [0.0, 0.0, 48.0]], "symbols": "O Ag In O O Ag In O O Ag In O O Ag In O O Ag In O O Ag In O O Ag In O O Ag In O O Ag In O O Ag In O O Ag In O O Ag In O O Ag In O O Ag In O O Ag In O O Ag In O O Ag In O O Ag In O Al Ru Al Ru Al Ru Al Ru Al Ru Al Ru Al Ru Al Ru Al Ru Al Ru Al Ru Al Ru Al Ru Al Ru Al Ru Al Ru Al Ru Al Ru Al Ru Al Ru", "substrate_atoms": 72, "positions_from_the_learned_potential_A": [[6.55, 2.05, 6.52], [0.0, 0.08, 7.21], [1.64, 3.17, 7.16], [6.55, 4.59, 7.62], [1.64, 2.88, 9.29], [1.64, 0.89, 9.88], [0.0, 4.2, 9.8], [1.64, 5.47, 10.41], [0.0, 3.68, 11.92], [0.0, 1.69, 12.52], [1.64, 4.98, 12.52], [0.0, 6.29, 13.12], [1.64, 4.49, 14.64], [1.64, 2.51, 15.24], [0.0, 5.8, 15.24], [1.64, 0.52, 15.83], [0.0, 5.31, 17.36], [0.0, 3.32, 17.95], [1.64, 0.03, 17.95], [0.0, 1.33, 18.55], [1.64, 6.12, 20.07], [1.64, 4.14, 20.67], [0.0, 0.85, 20.67], [1.64, 2.15, 21.27], [0.0, 0.36, 22.79], [0.0, 4.95, 23.39], [1.64, 1.66, 23.39], [0.0, 2.96, 23.98], [1.63, 1.16, 25.49], [1.65, 5.74, 26.18], [6.55, 2.48, 26.08], [1.64, 3.74, 26.82], [0.03, 1.75, 28.1], [0.05, 6.36, 28.75], [1.62, 3.0, 28.89], [6.47, 4.35, 29.24], [3.27, 2.05, 6.52], [3.28, 0.08, 7.21], [4.91, 3.17, 7.16], [3.28, 4.59, 7.62], [4.91, 2.88, 9.29], [4.92, 0.89, 9.88], [3.28, 4.2, 9.8], [4.91, 5.47, 10.41], [3.28, 3.68, 11.92], [3.28, 1.69, 12.52], [4.91, 4.98, 12.52], [3.28, 6.29, 13.12], [4.91, 4.49, 14.64], [4.91, 2.51, 15.24], [3.28, 5.8, 15.24], [4.91, 0.52, 15.83], [3.28, 5.31, 17.36], [3.28, 3.32, 17.95], [4.91, 0.03, 17.95], [3.28, 1.33, 18.55], [4.91, 6.12, 20.07], [4.91, 4.14, 20.67], [3.28, 0.85, 20.67], [4.91, 2.15, 21.27], [3.28, 0.36, 22.79], [3.28, 4.95, 23.39], [4.91, 1.66, 23.39], [3.28, 2.96, 23.98], [4.91, 1.14, 25.5], [4.92, 5.71, 26.18], [3.28, 2.49, 26.07], [4.9, 3.71, 26.85], [3.24, 1.83, 28.1], [3.49, 6.39, 28.67], [4.94, 2.82, 28.94], [2.86, 4.64, 29.71], [5.49, 2.56, 41.48], [6.15, 4.54, 40.17], [5.49, 2.56, 38.62], [6.15, 4.54, 37.15], [5.49, 2.55, 35.66], [6.13, 4.52, 34.19], [5.49, 2.62, 32.66], [6.17, 4.56, 31.2], [0.25, 6.51, 41.48], [0.9, 1.9, 40.17], [0.25, 6.51, 38.62], [0.91, 1.9, 37.15], [0.26, 6.51, 35.66], [0.92, 1.89, 34.12], [0.21, 6.42, 32.77], [0.89, 1.56, 31.17], [2.87, 1.25, 41.48], [3.53, 3.22, 40.17], [2.87, 1.25, 38.62], [3.53, 3.22, 37.15], [2.86, 1.25, 35.65], [3.52, 3.24, 34.14], [2.95, 1.28, 32.63], [3.5, 3.35, 31.15], [4.18, 5.2, 41.48], [4.84, 0.59, 40.17], [4.18, 5.19, 38.62], [4.84, 0.59, 37.15], [4.18, 5.2, 35.66], [4.83, 0.61, 34.16], [4.2, 5.26, 32.63], [5.0, 0.74, 31.15], [1.56, 3.88, 41.48], [2.22, 5.85, 40.17], [1.56, 3.88, 38.62], [2.22, 5.85, 37.15], [1.56, 3.88, 35.65], [2.23, 5.85, 34.12], [1.52, 3.84, 32.64], [2.16, 5.92, 31.11]], "relaxed_positions_A": [[6.55, 2.05, 6.52], [0.0, 0.08, 7.21], [1.64, 3.17, 7.16], [6.55, 4.59, 7.62], [1.64, 2.88, 9.29], [1.64, 0.89, 9.88], [0.0, 4.2, 9.8], [1.64, 5.47, 10.41], [0.0, 3.68, 11.92], [0.0, 1.69, 12.52], [1.64, 4.98, 12.52], [0.0, 6.29, 13.12], [1.64, 4.49, 14.64], [1.64, 2.51, 15.24], [0.0, 5.8, 15.24], [1.64, 0.52, 15.83], [0.0, 5.31, 17.36], [0.0, 3.32, 17.95], [1.64, 0.03, 17.95], [0.0, 1.33, 18.55], [1.64, 6.12, 20.07], [1.64, 4.14, 20.67], [0.0, 0.85, 20.67], [1.64, 2.15, 21.27], [0.0, 0.36, 22.79], [0.0, 4.95, 23.39], [1.64, 1.66, 23.39], [0.0, 2.96, 23.98], [1.64, 1.15, 25.49], [1.66, 5.74, 26.17], [6.56, 2.49, 26.08], [1.66, 3.75, 26.81], [0.03, 1.79, 28.11], [0.06, 6.41, 28.78], [1.65, 2.99, 28.91], [6.53, 4.4, 29.22], [3.27, 2.05, 6.52], [3.28, 0.08, 7.21], [4.91, 3.17, 7.16], [3.28, 4.59, 7.62], [4.91, 2.88, 9.29], [4.92, 0.89, 9.88], [3.28, 4.2, 9.8], [4.91, 5.47, 10.41], [3.28, 3.68, 11.92], [3.28, 1.69, 12.52], [4.91, 4.98, 12.52], [3.28, 6.29, 13.12], [4.91, 4.49, 14.64], [4.91, 2.51, 15.24], [3.28, 5.8, 15.24], [4.91, 0.52, 15.83], [3.28, 5.31, 17.36], [3.28, 3.32, 17.95], [4.91, 0.03, 17.95], [3.28, 1.33, 18.55], [4.91, 6.12, 20.07], [4.91, 4.14, 20.67], [3.28, 0.85, 20.67], [4.91, 2.15, 21.27], [3.28, 0.36, 22.79], [3.28, 4.95, 23.39], [4.91, 1.66, 23.39], [3.28, 2.96, 23.98], [4.93, 1.14, 25.49], [4.94, 5.73, 26.16], [3.29, 2.48, 26.08], [4.91, 3.74, 26.82], [3.29, 1.83, 28.1], [3.54, 6.41, 28.72], [4.96, 2.9, 28.93], [2.87, 4.66, 29.78], [5.46, 2.55, 41.5], [6.12, 4.53, 40.2], [5.46, 2.55, 38.65], [6.12, 4.53, 37.17], [5.45, 2.55, 35.68], [6.1, 4.51, 34.22], [5.48, 2.65, 32.71], [6.13, 4.57, 31.17], [0.22, 6.5, 41.5], [0.87, 1.89, 40.2], [0.22, 6.5, 38.65], [0.88, 1.89, 37.17], [0.23, 6.5, 35.68], [0.88, 1.87, 34.15], [0.18, 6.38, 32.8], [0.85, 1.55, 31.19], [2.84, 1.24, 41.5], [3.5, 3.21, 40.2], [2.84, 1.24, 38.65], [3.5, 3.21, 37.17], [2.84, 1.24, 35.67], [3.47, 3.25, 34.15], [2.91, 1.25, 32.66], [3.5, 3.27, 31.17], [4.15, 5.19, 41.5], [4.81, 0.58, 40.2], [4.15, 5.19, 38.65], [4.81, 0.58, 37.17], [4.15, 5.2, 35.68], [4.81, 0.61, 34.18], [4.19, 5.25, 32.64], [5.01, 0.77, 31.18], [1.53, 3.87, 41.5], [2.18, 5.84, 40.2], [1.53, 3.87, 38.65], [2.19, 5.84, 37.17], [1.53, 3.86, 35.68], [2.21, 5.82, 34.14], [1.46, 3.83, 32.64], [2.1, 5.94, 31.12]], "largest_force_eV_per_A": 0.047}, "notes_on_the_results": {"warnings": ["The Fermi level has reached r²SCAN's own conduction band, whose carriers hold it back, so the barriers are less sure. The edges are read just behind the relaxed atoms."]}, "run_times": ["structure search with the learned potential PET-MAD and D3 (112 atoms): 142 s on 16 vCPUs (AMD EPYC).", "r²SCAN+rVV10 potentials and edges of a bulk crystal in our DFT code (4 atoms): 7 s on 16 vCPUs (Intel Xeon).", "HSE06 band edges of a bulk crystal in our DFT code (4 atoms): 6 s on 16 vCPUs (AMD EPYC).", "r²SCAN+rVV10 relaxation of a slab in our DFT code, 5 runs (40 to 112 atoms): 80 to 1,120 s each on 16 vCPUs (Intel Xeon).", "r²SCAN+rVV10 single point of a slab in our DFT code, 5 runs (40 to 112 atoms): 63 to 747 s each on 16 vCPUs (Intel Xeon)."]}